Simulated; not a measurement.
{"reaction": "Rh(acac)(cod) + HN(CH3)2 → Rh(N(CH3)2)(cod) + Hacac", "what": "Protolysis in the gas: the N(CH3)2 of HN(CH3)2 takes the place of acac on Rh, and that leaves with its H.", "abbreviations": {"Hacac": "acetylacetone (enol), C5H8O2", "acac": "acetylacetonate, C5H7O2", "cod": "1,5-cyclooctadiene, C8H12"}, "about": "One reaction of two uncharged molecules in the gas. The first is a precursor for atomic layer or chemical vapour deposition, a fragment of one or the product of its earlier exchanges, and the other a co-reactant, etchant, by-product or radical that it may meet. Such reactions run where doses overlap, and are only analogues of those on a surface. The reaction was listed by rule, so the same pair may react faster in another way, and its molecules may never have been made. Each is taken as a monomer, though some, such as BH3 and many of Al's, dimerise. Formulas show which atoms are joined, and no multiple bonds.", "method": {"program": "PySCF 2.15.1, in Gaussian basis sets with density fitting. Elements beyond Kr have scalar-relativistic core potentials, and lighter ones no relativity.", "search": "The learned potential OrbMol-v2 searched each molecule's shapes, conformers and spins. It sought the path from random guesses with the bonds half made, and by drawing the free molecules together, and followed each saddle down on both sides. Isomers of one complex are taken to interconvert freely.", "structures": "The lowest few forms of each molecule and the lowest path's saddles were relaxed in ωB97X-D3(BJ), in def2-TZVP with def2-SVP on C and H. So were that path's intermediates, and the reactants' complex and the deepest one where the potential binds them by over 34 kJ/mol, in one whole spin. That functional also gave the harmonic vibrations (by finite differences), the dipoles, the Mayer bond orders and the Hirshfeld charges, whose free atoms are spherical, spin-restricted Hartree–Fock ones.", "energies": "Single points on those structures in def2-TZVPD, with no counterpoise correction. ωB97M-V is the main method, and each molecule has the spin that is lowest in it. Open shells are unrestricted, and so is a singlet saddle, pair's complex or molecule with a partly filled d shell, where ωB97X-D3(BJ) finds that lower. Those states were tested for stability only in that functional, from which the others start. The d⁰ molecules of Cr, Ru and Os were tested too, unless a doubt says otherwise, but are taken as open shells only where all four functionals prefer that by 8 kJ/mol or more, since exact exchange favours it. Other singlet molecules are restricted and untested. r²SCAN has no exact exchange, and usually puts barriers too low. Spin–orbit coupling is left out, but for the levels of free O, OH and halogen atoms, which are from separate first-order PBE0 runs in our DFT code.", "thermal_terms": "Ideal gases at 1 bar, of rigid rotors with unscaled harmonic vibrations, each in one conformer. The entropy of modes under about 100 cm⁻¹ is damped by Grimme's formula. All the methods share these terms.", "rates": "Transition-state theory from the free reactants over each saddle, with Eckart's tunnelling. That is in series with their meeting, as hard spheres 5 Å across, and with the products' parting, by detailed balance with such a meeting (or for a single product, with its falling apart at kT/h). They're forward rates, in the limit of high pressure, with any complex in a steady state. An error of 10 kJ/mol changes one eightfold at 300 °C. The shared entropies' error can be tenfold too, and isn't in the spread."}, "known_errors": ["Against measurements on small molecules, ωB97M-V missed three of our five marks. Its reaction enthalpies are off by 7 kJ/mol on average (8%) in 27 cases with no transition metal, which passed, and by 20 (24%) in 14 with one, which missed. Its 16 rates of abstraction are off threefold on average, which passed. Its 12 other rates are off twentyfold, and their changes between like cases by 106%, which missed. The worst are its only two of transition metals: Ti(NMe2)4 with NH3 is ten million times too slow, for no known reason, and Fe(CO)4 with H2, which changes spin, 20,000 times too fast. Its 20 activation energies are off by 7 kJ/mol (42%), which missed. In that order CCSD(T), which lacks that Ti case, is off by 6%, 16%, elevenfold, eightfold and 21%. Four more cases have no calculated rate. Nearly all the rates are of silanes and germanes, and none is of Mo, W, Ru, Rh or Ir, nor of an exchange between centres, a silylation, an addition to an oxo or a transfer of O.", "In 47 random cases with a rate, most of them small, a separate search from other random starts gave one over ten times higher in 1 (2%), by 300,000 times, and over ten times lower in 2.", "DFT refines only the potential's lowest saddle for a stage, unless that fails. "], "molecules": {"Rh(acac)(cod)": {"spin": "singlet", "reacting_bonds": ["Rh–O 2.05 Å, order 0.35; summed over that group's 2 donor atoms, 0.70"], "charges_e": ["Rh +0.34"], "dipole_D": 0.47, "symmetry_number": 2}, "HN(CH3)2": {"spin": "singlet", "reacting_bonds": ["H–N 1.01 Å, order 0.98"], "dipole_D": 1.07, "symmetry_number": 1}, "Rh(N(CH3)2)(cod)": {"spin": "singlet", "reacting_bonds": ["Rh–N 1.93 Å, order 0.72"], "charges_e": ["Rh +0.35"], "dipole_D": 1.1, "symmetry_number": 1}, "Hacac": {"spin": "singlet", "reacting_bonds": ["H–O 1.01 Å, order 0.86"], "dipole_D": 3.23, "symmetry_number": 1}}, "reaction_enthalpy_at_298_K_kJ_mol": {"ωB97M-V": 161.0, "PW6B95-D3(BJ)": 153.2, "PBE0-D3(BJ)": 145.9, "r²SCAN-D4": 149.4, "range": "15.1 kJ/mol, 10% of their mean size", "signs": "agree"}, "of_which_zero_point_kJ_mol": -6.8, "reaction_entropy_at_298_K_J_mol_K": 24.2, "ωB97M-V_reaction_free_energy_at_1_bar_kJ_mol": {"100 °C": 151.8, "200 °C": 149.2, "300 °C": 146.6, "400 °C": 143.8}, "paths": [{"whole_spin": "singlet", "tries": 72, "path": "The lowest found. A lower one may exist.", "stages": [{"no_barrier": "On the potential the free products can fall together into the reactants' complex with no barrier. ωB97X-D3(BJ) single points at 18 places on that approach, from +8 to -194 kJ/mol over those molecules in their lowest spins, show none over 4 kJ/mol, though one between two of them wouldn't show, and that functional and basis tend to bind more than ωB97M-V does."}], "lowest_complexes_found": [{"what": "the products' complex", "enthalpy_over_the_free_reactants_at_298_K_kJ_mol": {"ωB97M-V": 94.8, "PW6B95-D3(BJ)": 97.0, "PBE0-D3(BJ)": 89.2, "r²SCAN-D4": 85.5, "range": "11.5 kJ/mol, 13% of their mean size", "signs": "agree"}, "entropy_at_298_K_J_mol_K": -170.7, "parting": ["Rh–O 2.20 Å, order 0.15", "H–N 4.05 Å, order 0.00"], "forming": ["Rh–N 2.02 Å, order 0.58", "H–O 1.00 Å, order 0.89"], "charge_on_the_first_reactants_atoms_e": 0.18}]}], "rates": {"no_saddle": "The methods enter only by the reaction's free energy, so their agreement says nothing of the rate's error.", "°C": [100, 200, 300, 400], "log10_rate_constant_cm3_per_molecule_and_s": {"ωB97M-V": [-30.8, -26.0, -22.8, -20.6], "PW6B95-D3(BJ)": [-29.8, -25.1, -22.1, -20.0], "PBE0-D3(BJ)": [-28.7, -24.3, -21.5, -19.5], "r²SCAN-D4": [-29.2, -24.7, -21.8, -19.7], "range": [2.1, 1.7, 1.3, 1.1]}, "ωB97M-V_log10_chance_per_collision": [-21.4, -16.6, -13.5, -11.3], "ωB97M-V_limited_at_300_°C_by": "the products' parting, so this is only a ceiling, and the need to line up can make the real rate far lower"}, "run_times": ["search over shapes, conformers and spins, with the learned potential OrbMol-v2, 2 runs (30 to 35 atoms): 146 to 163 s each on 16 vCPUs (AMD EPYC).", "ωB97X-D3(BJ) relaxations and vibrations, and single points in four functionals, in PySCF, 2 runs (30 to 35 atoms): 3,752 to 6,096 s each on 16 vCPUs (AMD EPYC).", "search over shapes, conformers and spins, with the learned potential OrbMol-v2, 2 runs (10 to 15 atoms): 25 to 67 s each on 4 vCPUs (AMD EPYC).", "ωB97X-D3(BJ) relaxations and vibrations, and single points in four functionals, in PySCF (10 atoms): 95 s on 4 vCPUs (AMD EPYC).", "ωB97X-D3(BJ) relaxations and vibrations, and single points in four functionals, in PySCF (15 atoms): 399 s on 8 vCPUs (AMD EPYC).", "search for a reaction's path, with the learned potential OrbMol-v2 (45 atoms): 3,512 s on 16 vCPUs (AMD EPYC).", "ωB97X-D3(BJ) single points along a path, in PySCF (45 atoms): 2,347 s on 32 vCPUs (AMD EPYC).", "ωB97X-D3(BJ) relaxation of a complex, its vibrations, and single points in four functionals, in PySCF (45 atoms): 10,830 s on 32 vCPUs (AMD EPYC)."]}